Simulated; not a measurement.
{"reaction": "Rh(C2H4)Cp + SiH2Cl2 → RhH(SiHCl2)(C2H4)Cp", "what": "Oxidative addition in the gas: the metal inserts into the Si–H bond of SiH2Cl2.", "abbreviations": {"Cp": "cyclopentadienyl, C5H5"}, "about": "One reaction of two uncharged molecules in the gas. The first is a precursor for atomic layer or chemical vapour deposition, a fragment of one or the product of its earlier exchanges, and the other a co-reactant, etchant, by-product or radical that it may meet. Such reactions run where doses overlap, and are only analogues of those on a surface. The reaction was listed by rule, so the same pair may react faster in another way, and its molecules may never have been made. Each is taken as a monomer, though some, such as BH3 and many of Al's, dimerise. Formulas show which atoms are joined, and no multiple bonds.", "method": {"program": "PySCF 2.15.1, in Gaussian basis sets with density fitting. Elements beyond Kr have scalar-relativistic core potentials, and lighter ones no relativity.", "search": "The learned potential OrbMol-v2 searched each molecule's shapes, conformers and spins. It sought the path from random guesses with the bonds half made, and by drawing the free molecules together, and followed each saddle down on both sides. Isomers of one complex are taken to interconvert freely.", "structures": "The lowest few forms of each molecule and the lowest path's saddles were relaxed in ωB97X-D3(BJ), in def2-TZVP with def2-SVP on C and H. So were that path's intermediates, and the reactants' complex and the deepest one where the potential binds them by over 34 kJ/mol, in one whole spin. That functional also gave the harmonic vibrations (by finite differences), the dipoles, the Mayer bond orders and the Hirshfeld charges, whose free atoms are spherical, spin-restricted Hartree–Fock ones.", "energies": "Single points on those structures in def2-TZVPD, with no counterpoise correction. ωB97M-V is the main method, and each molecule has the spin that is lowest in it. Open shells are unrestricted, and so is a singlet saddle, pair's complex or molecule with a partly filled d shell, where ωB97X-D3(BJ) finds that lower. Those states were tested for stability only in that functional, from which the others start. The d⁰ molecules of Cr, Ru and Os were tested too, unless a doubt says otherwise, but are taken as open shells only where all four functionals prefer that by 8 kJ/mol or more, since exact exchange favours it. Other singlet molecules are restricted and untested. r²SCAN has no exact exchange, and usually puts barriers too low. Spin–orbit coupling is left out, but for the levels of free O, OH and halogen atoms, which are from separate first-order PBE0 runs in our DFT code.", "thermal_terms": "Ideal gases at 1 bar, of rigid rotors with unscaled harmonic vibrations, each in one conformer. The entropy of modes under about 100 cm⁻¹ is damped by Grimme's formula. All the methods share these terms.", "rates": "Transition-state theory from the free reactants over each saddle, with Eckart's tunnelling. That is in series with their meeting, as hard spheres 5 Å across, and with the products' parting, by detailed balance with such a meeting (or for a single product, with its falling apart at kT/h). They're forward rates, in the limit of high pressure, with any complex in a steady state. An error of 10 kJ/mol changes one eightfold at 300 °C. The shared entropies' error can be tenfold too, and isn't in the spread."}, "known_errors": ["Against measurements on small molecules, ωB97M-V missed three of our five marks. Its reaction enthalpies are off by 7 kJ/mol on average (8%) in 27 cases with no transition metal, which passed, and by 20 (24%) in 14 with one, which missed. Its 16 rates of abstraction are off threefold on average, which passed. Its 12 other rates are off twentyfold, and their changes between like cases by 106%, which missed. The worst are its only two of transition metals: Ti(NMe2)4 with NH3 is ten million times too slow, for no known reason, and Fe(CO)4 with H2, which changes spin, 20,000 times too fast. Its 20 activation energies are off by 7 kJ/mol (42%), which missed. In that order CCSD(T), which lacks that Ti case, is off by 6%, 16%, elevenfold, eightfold and 21%. Four more cases have no calculated rate. Nearly all the rates are of silanes and germanes, and none is of Mo, W, Ru, Rh or Ir, nor of an exchange between centres, a silylation, an addition to an oxo or a transfer of O.", "In 47 random cases with a rate, most of them small, a separate search from other random starts gave one over ten times higher in 1 (2%), by 300,000 times, and over ten times lower in 2.", "DFT refines only the potential's lowest saddle for a stage, unless that fails. "], "molecules": {"Rh(C2H4)Cp": {"spin": "singlet", "other_spins_over_it_kJ_mol": {"triplet": {"ωB97M-V": 27.5, "PW6B95-D3(BJ)": 28.3, "PBE0-D3(BJ)": 26.4, "r²SCAN-D4": 26.0}}, "charges_e": ["Rh +0.31"], "dipole_D": 0.88, "symmetry_number": 1}, "SiH2Cl2": {"spin": "singlet", "reacting_bonds": ["Si–H 1.47 Å, order 0.94"], "charges_e": ["Si +0.35"], "dipole_D": 1.23, "symmetry_number": 2}, "RhH(SiHCl2)(C2H4)Cp": {"spin": "singlet", "reacting_bonds": ["Rh–Si 2.25 Å, order 0.86", "Rh–H 1.56 Å, order 0.71"], "charges_e": ["Rh +0.29"], "dipole_D": 4.64, "symmetry_number": 1}}, "the_parted_bond_in_the_product": "Si–H 2.17 Å, order 0.20", "reaction_enthalpy_at_298_K_kJ_mol": {"ωB97M-V": -199.1, "PW6B95-D3(BJ)": -192.2, "PBE0-D3(BJ)": -207.8, "r²SCAN-D4": -216.7, "range": "24.5 kJ/mol, 12% of their mean size", "signs": "agree"}, "of_which_zero_point_kJ_mol": 9.2, "reaction_entropy_at_298_K_J_mol_K": -177.9, "ωB97M-V_reaction_free_energy_at_1_bar_kJ_mol": {"100 °C": -132.0, "200 °C": -113.4, "300 °C": -94.8, "400 °C": -76.3}, "paths": [{"whole_spin": "singlet", "tries": 88, "path": "The lowest found. A lower one may exist.", "stages": [{"no_barrier": "On the potential the free reactants can fall together into the product with no barrier. ωB97X-D3(BJ) single points at 20 places on that approach, from +9 to -223 kJ/mol over those molecules in their lowest spins, show none over 4 kJ/mol, though one between two of them wouldn't show, and that functional and basis tend to bind more than ωB97M-V does."}], "lowest_complexes_found": [{"what": "the reactants' complex", "enthalpy_over_the_free_reactants_at_298_K_kJ_mol": {"ωB97M-V": -64.2, "PW6B95-D3(BJ)": -67.4, "PBE0-D3(BJ)": -69.3, "r²SCAN-D4": -72.8, "range": "8.6 kJ/mol, 13% of their mean size", "signs": "agree"}, "entropy_at_298_K_J_mol_K": -171.7, "parting": ["Si–H 1.47 Å, order 0.93"], "forming": ["Rh–Si 2.75 Å, order 0.30", "Rh–H 3.09 Å, order 0.00"], "other_bonds_between_the_two": ["Rh–Cl 2.41 Å, order 0.43"], "charge_on_the_first_reactants_atoms_e": 0.06}]}], "rates": {"no_saddle": "The methods enter only by the reaction's free energy, so their agreement says nothing of the rate's error.", "°C": [100, 200, 300, 400], "log10_rate_constant_cm3_per_molecule_and_s": {"hard spheres": [-9.6, -9.5, -9.5, -9.4]}, "ωB97M-V_log10_chance_per_collision": [0.0, 0.0, 0.0, 0.0], "ωB97M-V_limited_at_300_°C_by": "the reactants' meeting, so this is only a ceiling, and the need to line up can make the real rate far lower"}, "doubts": ["A single product has to lose its energy in collisions, so at a reactor's low pressure the rate can be far lower, or the product may fall apart in another way."], "run_times": ["search over shapes, conformers and spins, with the learned potential OrbMol-v2, 3 runs (5 to 22 atoms): 13 to 131 s each on 4 vCPUs (Intel Xeon).", "ωB97X-D3(BJ) relaxations and vibrations, and single points in four functionals, in PySCF (17 atoms): 2,237 s on 8 vCPUs (AMD EPYC).", "ωB97X-D3(BJ) relaxations and vibrations, and single points in four functionals, in PySCF (5 atoms): 66 s on 4 vCPUs (AMD EPYC).", "ωB97X-D3(BJ) relaxations and vibrations, and single points in four functionals, in PySCF (22 atoms): 2,484 s on 16 vCPUs (AMD EPYC).", "search for a reaction's path, with the learned potential OrbMol-v2 (22 atoms): 373 s on 16 vCPUs (Intel Xeon).", "ωB97X-D3(BJ) single points along a path, in PySCF (22 atoms): 834 s on 16 vCPUs (AMD EPYC).", "ωB97X-D3(BJ) relaxation of a complex, its vibrations, and single points in four functionals, in PySCF (22 atoms): 1,703 s on 16 vCPUs (AMD EPYC)."]}